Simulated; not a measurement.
{"material": "P6₃/mcm Hf₅Si₃(10-10) on P6₃mc GaN(11-20)", "family": "metals on semiconductors and insulators", "design": {"substrate": "GaN", "film": "Hf5Si3", "fit": 1}, "method": "One abrupt interface between two stoichiometric slabs in vacuum, at 0 K, with the film strained to the substrate. Indices are on the axes of each space group's standard setting. Each crystal was relaxed beforehand in r²SCAN+rVV10 in VASP. The learned potential PET-MAD ranked its faces and endings, and with D3 chose the arrangement, and but for magnetic metals and some other magnets set the film's thinning and inner displacements and each slab's far face, which DFT holds as they are. r²SCAN+rVV10 in our DFT code (PAW, 480 eV, dipole correction) relaxed up to 6 Å on each side of the interface, and the same atoms of each slab alone, for up to three pairs of endings. The values are those of the pair with the highest work of separation less the cost of its two cuts, which is the potential's less what the bare slabs gain in DFT. Band edges are those of the unstrained bulk crystals in HSE06, plus any spin–orbit shift from r²SCAN in VASP, lined up by the atoms' potentials in each slab's middle, and followed to the interface along any field there.", "check_against_measurements": {"summary": "The barriers were compared with published measurements on 249 pairs, whatever face was measured and with a pair's two barriers related by its measured gap, and were 0.45 eV off for electrons and 0.53 for holes (root mean square), with the largest misses on wide gaps. Their differences between two substrates under one metal beat predicting none, though for electrons only narrowly without the gaps of over 5 eV, but those between two metals on one substrate didn't: they were 0.44 eV off against 0.38, though 70% of those measured at 0.2 eV or more had the right sign. The works were compared with those of 62 pairs, mostly from liquid drops on ceramics or glass and then raised by 28% (the median by which the solid metals' calculated surface energies exceed their liquids' measured surface tensions), and were 0.76 J/m² too high on average, most of all on nitrides, SiC and diamond, and their differences were worse than predicting none (1.04 against 0.54 J/m²). The dipole is unchecked. Where two metals' barriers were calculated to differ by 0.65 eV or more, the measured difference was typically a third of that, so a ranking of metals is the calculation's, and may not hold in real contacts. The 25 electron barriers that were calculated at 0.6 eV or less, with 1.5 eV or more for holes, were 0.5 eV too low on average. About a fifth of the library was added after this comparison: most of its magnets, ordered alloys and semimetals, every crystal of over 24 atoms, and those with Pr, Nd or a noble gas. Eleven electron barriers with those metals, seven of them Cr's, were then 0.77 eV off, or 0.43 without Cr on BN, which was 2.2 eV too low. Three more were stopped unfinished.", "properties": {"electron barrier": {"bar": "missed, with an error in a change of substrate of 0.63 eV, against a bar of 0.40 and 1.31 for predicting no change", "least_change_taken_as_resolved": "0.65 eV"}, "hole barrier": {"bar": "missed, with an error in a change of substrate of 0.80 eV, against a bar of 0.40 and 1.71 for predicting no change", "least_change_taken_as_resolved": "0.8 eV"}}, "failed": {"a barrier's change between two metals on one substrate": "an error of 0.44 eV, against a bar of 0.40 and 0.38 for predicting no change", "work of separation": "an error in a change of 1.04 J/m², against a bar of 0.45 and 0.54 for predicting no change"}}, "known_limit": "Against measurements of liquid metals on crystals with a gap, this method's works of separation did worse than predicting no change. They are those of ideal, clean faces, and can be many times the measured ones, above all on diamond, SiC and nitrides.", "warnings": ["Nothing tests how far the two crystals would react in time, or whether this interface could be grown. Other faces, endings or oxygen contents can give very different values."], "substrate": {"formula": "GaN", "space_group": "P6_3mc", "lattice_lengths_A": [3.182, 3.182, 5.183], "face": "(11-20)", "cells_in_the_ending": 1, "outer_planes_before_relaxing": "Ga₂N₂, Ga₂N₂ at 1.6 Å", "on_the_relaxed_bare_face": "each element's outermost atom lies at a depth of 0.0 Å for N and 0.2 Å for Ga", "hse06_gap_eV": 3.2, "r2scan_rvv10_gap_without_spin_orbit_coupling_eV": 2.32, "spin_orbit_coupling_included": true, "bare_ionisation_energy_eV": 6.62, "bare_electron_affinity_eV": 3.42}, "film": {"formula": "Hf5Si3", "space_group": "P6_3/mcm", "lattice_lengths_A": [7.846, 7.846, 5.456], "face": "(10-10)", "cells_in_the_ending": 1, "outer_planes_before_relaxing": "Hf₂, Hf₂ at 0.5 Å, Si₂ at 0.9 Å, Si₂ at 2.4 Å", "on_the_relaxed_bare_face": "each element's outermost atom lies at a depth of 0.0 Å for Hf and 0.6 Å for Si", "note": "The lattice lengths are the unstrained crystal's, and the bare levels the strained film's.", "bare_work_function_eV": 3.76}, "fit": "2 cells of Hf₅Si₃(10-10) on 3 of GaN(11-20), with [0001] along [1-100], in 85.7 Å² and 208 atoms; the film is strained by +1.0% and −0.9% in the plane and +0.2% along its normal", "values": {"electron_barrier_eV": 1.02, "hole_barrier_eV": 2.18, "work_of_separation_J_per_m2": 3.11, "shortest_distance_across_A": 2.09, "interface_dipole_eV": -0.68}, "standard_errors": {}, "definitions": {"electron_barrier_eV": "The substrate's conduction edge less the Fermi level.", "hole_barrier_eV": "The Fermi level less the substrate's valence edge.", "work_of_separation_J_per_m2": "The energy to part the interface into two relaxed slabs, with the film still strained.", "shortest_distance_across_A": "The shortest distance between an atom of the substrate and one of the film.", "interface_dipole_eV": "How far joining raises the film's levels against the substrate's, from where a common vacuum level puts them."}, "search": ["the learned potential PET-MAD, with D3's dispersion, relaxed 30 placings of 3 pairs of endings, and has a work of separation of 3.12 J/m² for this one", "GaN ends, before relaxing and in one cell of its face, in Ga₂N₂, Ga₂N₂ at 1.6 Å", "Hf₅Si₃ ends, before relaxing and in one cell of its face, in Hf₂, Hf₂ at 0.5 Å, Si₂ at 0.9 Å, Si₂ at 2.4 Å"], "other_endings": ["in the same DFT with Hf₅Si₃ ending in Si₂, Hf₂ at 0.4 Å, Hf₂ at 0.9 Å, Hf₂Si₂ at 2.7 Å, which ranks 0.55 J/m² behind: electron barrier 1.08 eV, hole barrier 2.12 eV, dipole +0.04 eV and work of separation 2.51 J/m², with a bare work function of 4.54 eV for Hf₅Si₃ and Si–N nearest across (its joined cell's furthest atom, of Hf, moved 0.78 Å)", "in the same DFT with Hf₅Si₃ ending in Hf₂Si₂, Hf₂ at 1.7 Å, Hf₂ at 2.3 Å, Si₂ at 2.7 Å, which ranks 0.67 J/m² behind: electron barrier 0.98 eV, hole barrier 2.22 eV, dipole −0.59 eV and work of separation 2.44 J/m², with a bare work function of 3.82 eV for Hf₅Si₃ and Si–N nearest across (its joined cell's furthest atom, of Hf, moved 1.13 Å; less sure, for the start of a reaction or of mixing)"], "bonding": "shortest distance across 2.09 Å (Hf–N, the film's atom first); contacts within 1.17 times their covalent radii and 0.7 Å of both atoms' shortest: Hf–N 7.0 per nm² at 2.09–2.14 Å, Hf–Ga 7.0 per nm² at 2.72–2.79 Å", "structure": {"cell_A": [[0.0, 5.512, 0.0], [-15.548, 0.0, 0.0], [0.0, 0.0, 44.8]], "symbols": "Ga Ga N N Ga Ga N N Ga Ga N N Ga Ga N N Ga Ga N N Ga Ga N N Ga Ga N N Ga Ga N N Ga Ga N N Ga Ga N N Ga Ga N N Ga Ga N N Ga Ga N N Ga Ga N N Ga Ga N N Ga Ga N N Ga Ga N N Ga Ga N N Ga Ga N N Ga Ga N N Ga Ga N N Ga Ga N N Ga Ga N N Ga Ga N N Ga Ga N N Ga Ga N N Ga Ga N N Ga Ga N N Ga Ga N N Ga Ga N N Ga Ga N N Ga Ga N N Ga Ga N N Ga Ga N N Ga Ga N N Ga Ga N N Hf Hf Si Si Hf Hf Hf Hf Si Si Si Si Hf Hf Hf Hf Hf Hf Si Si Hf Hf Hf Hf Si Si Si Si Hf Hf Hf Hf Hf Hf Si Si Hf Hf Hf Hf Si Si Si Si Hf Hf Hf Hf Hf Hf Si Si Hf Hf Hf Hf Si Si Si Si Hf Hf Hf Hf", "substrate_atoms": 144, "positions_from_the_learned_potential_A": [[-5.31, 0.73, 6.99], [-7.9, 4.78, 6.99], [-7.12, 0.93, 6.76], [-9.71, 4.57, 6.76], [-5.18, 3.65, 8.31], [-7.77, 1.86, 8.31], [-7.13, 3.68, 8.35], [-9.72, 1.84, 8.35], [-5.19, 0.91, 9.97], [-7.78, 4.6, 9.96], [-7.14, 0.93, 9.94], [-9.73, 4.58, 9.94], [-5.18, 3.67, 11.53], [-7.77, 1.84, 11.53], [-7.14, 3.67, 11.53], [-9.73, 1.84, 11.53], [-5.18, 0.92, 13.12], [-7.77, 4.59, 13.12], [-7.14, 0.92, 13.12], [-9.73, 4.59, 13.12], [-5.18, 3.67, 14.71], [-7.77, 1.84, 14.71], [-7.14, 3.67, 14.71], [-9.73, 1.84, 14.71], [-5.18, 0.92, 16.31], [-7.77, 4.59, 16.31], [-7.14, 0.92, 16.31], [-9.73, 4.59, 16.31], [-5.18, 3.67, 17.9], [-7.77, 1.84, 17.9], [-7.14, 3.67, 17.9], [-9.73, 1.84, 17.9], [-5.19, 0.95, 19.48], [-7.77, 4.6, 19.47], [-7.14, 0.93, 19.5], [-9.72, 4.57, 19.49], [-5.19, 3.75, 21.05], [-7.77, 1.86, 21.08], [-7.13, 3.7, 21.07], [-9.73, 1.79, 21.08], [-5.17, 1.08, 22.68], [-7.77, 4.65, 22.62], [-7.12, 0.97, 22.7], [-9.7, 4.52, 22.62], [-5.23, 3.88, 24.17], [-7.74, 1.77, 24.36], [-7.18, 3.73, 24.2], [-9.76, 1.65, 24.27], [-0.13, 0.73, 6.99], [-2.72, 4.78, 6.99], [-1.93, 0.93, 6.76], [-4.52, 4.57, 6.76], [-0.0, 3.65, 8.31], [-2.59, 1.86, 8.31], [-1.95, 3.68, 8.35], [-4.54, 1.84, 8.35], [-0.01, 0.91, 9.97], [-2.6, 4.6, 9.96], [-1.96, 0.93, 9.94], [-4.55, 4.58, 9.94], [-0.0, 3.67, 11.53], [-2.59, 1.84, 11.53], [-1.95, 3.67, 11.53], [-4.54, 1.84, 11.53], [-0.0, 0.92, 13.12], [-2.59, 4.59, 13.12], [-1.95, 0.92, 13.12], [-4.54, 4.59, 13.12], [-0.0, 3.67, 14.71], [-2.59, 1.84, 14.71], [-1.95, 3.67, 14.71], [-4.54, 1.84, 14.71], [-0.0, 0.92, 16.31], [-2.59, 4.59, 16.31], [-1.95, 0.92, 16.31], [-4.54, 4.59, 16.31], [-0.0, 3.67, 17.9], [-2.59, 1.84, 17.9], [-1.95, 3.67, 17.9], [-4.54, 1.84, 17.9], [-15.55, 0.91, 19.47], [-2.59, 4.62, 19.47], [-1.95, 0.94, 19.49], [-4.54, 4.63, 19.48], [-15.55, 3.65, 21.09], [-2.6, 1.9, 21.03], [-1.95, 3.73, 21.08], [-4.55, 1.92, 21.06], [-15.54, 0.87, 22.63], [-2.61, 4.68, 22.64], [-1.93, 0.99, 22.61], [-4.56, 4.75, 22.64], [-15.52, 3.75, 24.36], [-2.43, 1.94, 24.21], [-1.99, 3.87, 24.27], [-4.44, 2.08, 24.19], [-10.49, 0.73, 6.99], [-13.08, 4.78, 6.99], [-12.3, 0.93, 6.76], [-14.89, 4.57, 6.76], [-10.37, 3.65, 8.31], [-12.96, 1.86, 8.31], [-12.32, 3.68, 8.35], [-14.91, 1.84, 8.35], [-10.37, 0.91, 9.97], [-12.96, 4.6, 9.96], [-12.33, 0.93, 9.94], [-14.92, 4.58, 9.94], [-10.37, 3.67, 11.53], [-12.96, 1.84, 11.53], [-12.32, 3.67, 11.53], [-14.91, 1.84, 11.53], [-10.37, 0.92, 13.12], [-12.96, 4.59, 13.12], [-12.32, 0.92, 13.12], [-14.91, 4.59, 13.12], [-10.37, 3.67, 14.71], [-12.96, 1.84, 14.71], [-12.32, 3.67, 14.71], [-14.91, 1.84, 14.71], [-10.37, 0.92, 16.31], [-12.96, 4.59, 16.31], [-12.32, 0.92, 16.31], [-14.91, 4.59, 16.31], [-10.37, 3.67, 17.9], [-12.96, 1.84, 17.9], [-12.32, 3.67, 17.9], [-14.91, 1.84, 17.9], [-10.36, 0.9, 19.47], [-12.96, 4.56, 19.48], [-12.31, 0.88, 19.48], [-14.91, 4.58, 19.5], [-10.37, 3.62, 21.04], [-12.96, 1.77, 21.05], [-12.32, 3.6, 21.06], [-14.91, 1.81, 21.07], [-10.38, 0.83, 22.64], [-12.94, 4.44, 22.68], [-12.33, 0.76, 22.64], [-14.9, 4.54, 22.7], [-10.2, 3.57, 24.22], [-13.01, 1.63, 24.17], [-12.21, 3.43, 24.19], [-14.96, 1.78, 24.21], [-8.96, 2.76, 37.96], [-13.02, 0.0, 37.95], [-14.02, 2.76, 38.04], [-7.97, 5.51, 38.04], [-11.97, 2.76, 36.38], [-10.02, 0.0, 36.38], [-14.88, 4.14, 35.77], [-14.88, 1.38, 35.78], [-12.51, 0.0, 35.38], [-9.48, 2.76, 35.38], [-13.35, 2.76, 33.91], [-8.63, 0.0, 33.91], [-10.99, 4.14, 33.51], [-10.99, 1.38, 33.51], [-13.89, 0.0, 32.98], [-8.09, 2.76, 32.98], [-12.93, 2.76, 31.25], [-9.05, 0.0, 31.25], [-10.15, 2.77, 31.25], [-11.83, 5.51, 31.25], [-8.04, 2.79, 29.65], [-13.88, 0.07, 29.55], [-11.04, 4.22, 29.0], [-10.91, 1.47, 28.94], [-8.63, 5.38, 28.56], [-13.33, 2.69, 28.6], [-9.41, 2.96, 27.2], [-12.48, 0.24, 26.97], [-7.13, 4.07, 26.25], [-7.05, 1.33, 27.05], [-9.85, 0.42, 26.01], [-12.0, 3.11, 26.21], [-1.19, 2.76, 37.96], [-5.25, 0.0, 37.95], [-6.25, 2.76, 38.04], [-0.19, 5.51, 38.04], [-4.2, 2.76, 36.38], [-2.24, 0.0, 36.38], [-7.11, 4.14, 35.77], [-7.11, 1.38, 35.78], [-4.74, 0.0, 35.38], [-1.7, 2.76, 35.38], [-5.58, 2.76, 33.91], [-0.86, 0.0, 33.91], [-3.22, 4.14, 33.51], [-3.22, 1.38, 33.51], [-6.12, 0.0, 32.98], [-0.32, 2.76, 32.98], [-5.16, 2.76, 31.25], [-1.28, 0.0, 31.25], [-2.38, 2.77, 31.25], [-4.06, 5.51, 31.25], [-0.26, 2.73, 29.65], [-6.1, 5.45, 29.55], [-3.14, 4.05, 28.94], [-3.26, 1.29, 29.0], [-0.86, 0.13, 28.56], [-5.56, 2.83, 28.6], [-1.63, 2.56, 27.2], [-4.71, 5.28, 26.98], [-14.83, 4.2, 27.05], [-14.9, 1.46, 26.26], [-2.08, 5.1, 26.01], [-4.22, 2.4, 26.21]], "relaxed_positions_A": [[-5.31, 0.73, 6.99], [-7.9, 4.78, 6.99], [-7.12, 0.93, 6.76], [-9.71, 4.57, 6.76], [-5.18, 3.65, 8.31], [-7.77, 1.86, 8.31], [-7.13, 3.68, 8.35], [-9.72, 1.84, 8.35], [-5.19, 0.91, 9.97], [-7.78, 4.6, 9.96], [-7.14, 0.93, 9.94], [-9.73, 4.58, 9.94], [-5.18, 3.67, 11.53], [-7.77, 1.84, 11.53], [-7.14, 3.67, 11.53], [-9.73, 1.84, 11.53], [-5.18, 0.92, 13.12], [-7.77, 4.59, 13.12], [-7.14, 0.92, 13.12], [-9.73, 4.59, 13.12], [-5.18, 3.67, 14.71], [-7.77, 1.84, 14.71], [-7.14, 3.67, 14.71], [-9.73, 1.84, 14.71], [-5.18, 0.92, 16.31], [-7.77, 4.59, 16.31], [-7.14, 0.92, 16.31], [-9.73, 4.59, 16.31], [-5.18, 3.67, 17.9], [-7.77, 1.84, 17.9], [-7.14, 3.67, 17.9], [-9.73, 1.84, 17.9], [-5.19, 0.95, 19.49], [-7.78, 4.61, 19.48], [-7.14, 0.94, 19.5], [-9.72, 4.58, 19.48], [-5.18, 3.74, 21.05], [-7.77, 1.87, 21.11], [-7.13, 3.71, 21.05], [-9.73, 1.8, 21.09], [-5.17, 1.06, 22.69], [-7.77, 4.66, 22.62], [-7.12, 0.98, 22.71], [-9.7, 4.55, 22.6], [-5.25, 3.81, 24.1], [-7.7, 1.73, 24.44], [-7.18, 3.72, 24.16], [-9.76, 1.67, 24.32], [-0.13, 0.73, 6.99], [-2.72, 4.78, 6.99], [-1.93, 0.93, 6.76], [-4.52, 4.57, 6.76], [-0.0, 3.65, 8.31], [-2.59, 1.86, 8.31], [-1.95, 3.68, 8.35], [-4.54, 1.84, 8.35], [-0.01, 0.91, 9.97], [-2.6, 4.6, 9.96], [-1.96, 0.93, 9.94], [-4.55, 4.58, 9.94], [-0.0, 3.67, 11.53], [-2.59, 1.84, 11.53], [-1.95, 3.67, 11.53], [-4.54, 1.84, 11.53], [-0.0, 0.92, 13.12], [-2.59, 4.59, 13.12], [-1.95, 0.92, 13.12], [-4.54, 4.59, 13.12], [-0.0, 3.67, 14.71], [-2.59, 1.84, 14.71], [-1.95, 3.67, 14.71], [-4.54, 1.84, 14.71], [-0.0, 0.92, 16.31], [-2.59, 4.59, 16.31], [-1.95, 0.92, 16.31], [-4.54, 4.59, 16.31], [-0.0, 3.67, 17.9], [-2.59, 1.84, 17.9], [-1.95, 3.67, 17.9], [-4.54, 1.84, 17.9], [-15.55, 0.9, 19.48], [-2.58, 4.61, 19.48], [-1.95, 0.93, 19.48], [-4.54, 4.63, 19.47], [-15.55, 3.64, 21.11], [-2.6, 1.88, 21.05], [-1.95, 3.71, 21.09], [-4.55, 1.91, 21.05], [-15.54, 0.86, 22.62], [-2.59, 4.65, 22.68], [-1.93, 0.96, 22.6], [-4.54, 4.74, 22.62], [-15.48, 3.78, 24.44], [-2.4, 1.88, 24.24], [-1.98, 3.84, 24.32], [-4.44, 2.06, 24.17], [-10.49, 0.73, 6.99], [-13.08, 4.78, 6.99], [-12.3, 0.93, 6.76], [-14.89, 4.57, 6.76], [-10.37, 3.65, 8.31], [-12.96, 1.86, 8.31], [-12.32, 3.68, 8.35], [-14.91, 1.84, 8.35], [-10.37, 0.91, 9.97], [-12.96, 4.6, 9.96], [-12.33, 0.93, 9.94], [-14.92, 4.58, 9.94], [-10.37, 3.67, 11.53], [-12.96, 1.84, 11.53], [-12.32, 3.67, 11.53], [-14.91, 1.84, 11.53], [-10.37, 0.92, 13.12], [-12.96, 4.59, 13.12], [-12.32, 0.92, 13.12], [-14.91, 4.59, 13.12], [-10.37, 3.67, 14.71], [-12.96, 1.84, 14.71], [-12.32, 3.67, 14.71], [-14.91, 1.84, 14.71], [-10.37, 0.92, 16.31], [-12.96, 4.59, 16.31], [-12.32, 0.92, 16.31], [-14.91, 4.59, 16.31], [-10.37, 3.67, 17.9], [-12.96, 1.84, 17.9], [-12.32, 3.67, 17.9], [-14.91, 1.84, 17.9], [-10.36, 0.9, 19.48], [-12.97, 4.57, 19.49], [-12.31, 0.88, 19.47], [-14.92, 4.58, 19.5], [-10.37, 3.63, 21.05], [-12.96, 1.78, 21.05], [-12.32, 3.61, 21.05], [-14.9, 1.81, 21.06], [-10.37, 0.86, 22.68], [-12.94, 4.46, 22.69], [-12.31, 0.77, 22.62], [-14.89, 4.54, 22.71], [-10.18, 3.63, 24.24], [-13.02, 1.7, 24.1], [-12.22, 3.45, 24.17], [-14.95, 1.79, 24.16], [-8.96, 2.76, 37.99], [-13.02, 0.0, 37.98], [-14.02, 2.76, 38.07], [-7.96, 5.51, 38.07], [-11.96, 2.76, 36.41], [-10.01, 0.0, 36.41], [-14.87, 4.13, 35.81], [-14.87, 1.38, 35.81], [-12.5, 0.0, 35.41], [-9.47, 2.76, 35.41], [-13.35, 2.76, 33.94], [-8.62, 0.0, 33.94], [-10.99, 4.14, 33.54], [-10.99, 1.38, 33.54], [-13.89, 0.0, 33.01], [-8.09, 2.76, 33.01], [-12.93, 2.76, 31.28], [-9.05, 0.0, 31.28], [-10.15, 2.76, 31.28], [-11.83, 5.51, 31.28], [-8.03, 2.76, 29.68], [-13.9, 0.04, 29.58], [-11.07, 4.21, 29.01], [-10.89, 1.45, 28.95], [-8.65, 5.3, 28.56], [-13.32, 2.63, 28.63], [-9.39, 3.01, 27.28], [-12.5, 0.26, 27.01], [-7.15, 4.07, 26.22], [-7.09, 1.35, 27.14], [-9.88, 0.41, 26.04], [-11.98, 3.14, 26.22], [-1.18, 2.76, 37.99], [-5.24, 0.0, 37.98], [-6.24, 2.76, 38.07], [-0.19, 5.51, 38.07], [-4.19, 2.76, 36.41], [-2.24, 0.0, 36.41], [-7.1, 4.13, 35.81], [-7.1, 1.38, 35.81], [-4.73, 0.0, 35.41], [-1.7, 2.76, 35.41], [-5.57, 2.76, 33.94], [-0.85, 0.0, 33.94], [-3.21, 4.14, 33.54], [-3.21, 1.38, 33.54], [-6.11, 0.0, 33.01], [-0.31, 2.76, 33.01], [-5.15, 2.76, 31.28], [-1.27, 0.0, 31.28], [-2.37, 2.76, 31.28], [-4.05, 5.51, 31.28], [-0.25, 2.76, 29.68], [-6.13, 5.47, 29.58], [-3.12, 4.06, 28.95], [-3.29, 1.3, 29.02], [-0.88, 0.22, 28.56], [-5.55, 2.88, 28.63], [-1.61, 2.5, 27.28], [-4.73, 5.25, 27.01], [-14.86, 4.17, 27.14], [-14.93, 1.44, 26.22], [-2.1, 5.1, 26.04], [-4.2, 2.37, 26.22]], "largest_force_eV_per_A": 0.05}, "run_times": ["structure search with the learned potential PET-MAD and D3 (208 atoms): 463 s on 16 vCPUs (AMD EPYC).", "r²SCAN+rVV10 potentials and edges of a bulk crystal in our DFT code (4 atoms): 6 s on 16 vCPUs (Intel Xeon).", "HSE06 band edges of a bulk crystal in our DFT code (4 atoms): 9 s on 16 vCPUs (Intel Xeon).", "r²SCAN+rVV10 relaxation of a slab in our DFT code, 7 runs (64 to 208 atoms): 62 to 2,012 s each on 16 vCPUs (AMD EPYC).", "r²SCAN+rVV10 single point of a slab in our DFT code, 7 runs (64 to 208 atoms): 39 to 707 s each on 16 vCPUs (AMD EPYC, Intel Xeon)."]}